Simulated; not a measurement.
{"formula": "Eu2AlH7", "space_group": "C2/c", "property": "Bader charges", "method": {"name": "r²SCAN, with Bader's analysis of the density", "program": "our DFT code", "known_error": "In our tests on over 100 crystals, our DFT code's and VASP's mean charges of an element differed by 0.01 e in the median, and by about 0.3 e at most, in perchlorates, where our DFT code's match a calculation with all the electrons."}, "notes": ["Sites are numbered by element in the order of the structure's list, and are given only where an element's atoms differ by 0.05 e or more.", "A Bader charge is not an oxidation state: in a salt it's usually smaller, and in an alloy it also counts how the atoms share the space.", "Our own script averages the atoms' charges, and gives any maximum of the density on a bond between two like atoms of a non-metal or metalloid to those atoms.", "The remaining notes are on the crystal's structure and ground state.", "r²SCAN can make the volume of a compound of divalent Eu 5% too small.", "r²SCAN puts europium's filled 4f states too high, so the real gap may be much wider than r²SCAN's.", "r²SCAN can choose the wrong magnetic order, or give one to a crystal that really has none."], "values": {"mean_charges_e": {"Eu": 1.47, "Al": 2.34, "H": -0.75}, "charges_of_unlike_sites_e": {"H1": -0.7, "H2": -0.76, "H3": -0.75, "H4": -0.75, "H5": -0.76, "H6": -0.78, "H7": -0.77}, "mean_basin_volumes_Å3": {"Eu": 19.5, "Al": 4.4, "H": 9.7}}, "structure": {"cell": {"a": 13.266, "b": 9.534, "c": 7.785, "beta": 115.54}, "sites": [["Eu", "8f", 0.0937, 0.1733, 0.0193], ["Eu", "8f", 0.1366, 0.4292, 0.4779], ["Al", "8f", 0.1724, 0.1475, 0.6894], ["H", "8f", 0.0596, 0.4001, 0.1285], ["H", "8f", 0.072, 0.0395, 0.702], ["H", "8f", 0.0849, 0.1776, 0.4516], ["H", "8f", 0.0939, 0.2914, 0.7252], ["H", "8f", 0.2323, 0.2391, 0.3333], ["H", "8f", 0.2402, 0.0014, 0.6636], ["H", "8f", 0.2461, 0.3572, 0.0703]], "relaxed_in": "r²SCAN", "starting_structure": "a guess, made by putting other elements into another crystal's structure, and relaxing or resizing it with learned potentials"}, "ground_state": {"method": "r²SCAN", "program": "our DFT code", "energy_above_hull_meV_per_atom": 0, "magnetic_order": "ferromagnetic"}, "run_times": {"this_property": ["Our DFT code, r²SCAN single point with Bader charges (40 atoms, 96 k-points, spin-polarised): 52 s on 16 vCPUs (AMD EPYC)."]}}